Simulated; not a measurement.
{"property": "binding of a point defect to a dislocation", "host": "W", "host_structure": "bcc", "dislocation": "1/2⟨111⟩ screw dislocation", "burgers_vector": "1/2⟨111⟩, 2.73 Å long", "line": "⟨111⟩", "defect": "Ga in place of W", "series": ["Substitutes for W, and its vacancy, at the 1/2⟨111⟩ screw dislocation in W, by defect", "Ga in place of W at the dislocations of W, by dislocation", "Substitutional Ga at the 1/2⟨111⟩ screw dislocation in bcc elements, by host"], "definition": "The defect's energy in the perfect crystal less that at its best place found at the core, each over the same cell without it, so that a positive value means attraction. The defect is defined by the atoms added and removed, and may take any shape.", "cell": "A periodic cell of 693 atoms, 8.2 Å long along the line, has two straight dislocations of opposite sign. Each lies 24 Å from the nearest other, and the cell was strained to cancel its mean normal stresses across the line, which leaves shear stresses of up to 0.2 GPa. One dislocation takes the defect.", "method": "Plane-wave PAW DFT in our DFT code, at 0 K, with no vibrations or spin–orbit coupling. Every run has a cutoff of 330 eV (the middle of its fade, and below the program's default for many elements), with our DFT code's larger frozen core for W, and Gaussian smearing of 0.25 eV. PBEsol relaxed the structures, at its own lattice. The values in r²SCAN and RPBE are single points on those, scaled to each one's own volume. Each supercell's energy follows our DFT code's search for lower electronic states, magnetic ones included. The reference is a perfect supercell of 216 atoms with the same length along the line. Forces are under 0.02 eV/Å, with the atoms over 11 Å across the line from the defect held, on a 1×1×2 k-mesh that is shifted by a quarter step. Half-shifted meshes of 2×2×8 and 3×3×8 in the two cells, run from the same moments with no new search, change PBEsol's binding by -0.02 eV, which is added to each method's value. They also decide between places within 0.08 eV.", "search": "At the core the learned potential PET-MAD made 22 relaxations, from unlike sites and from random leaps. DFT relaxed 4 structures: the lowest of those and some sites picked for their strain or bonding. The perfect crystal was searched likewise, with 1 in DFT.", "known_errors": "This kind of calculation narrowly missed its check against measurements. r²SCAN gave 9 of 13 bindings within a factor of 1.5 (median error 18%), while H in Al, N in Fe, O in Ta and Ag in Al were 36 to 70% too weak. Differences between like cases had 13 of 16 signs right, but a median error of 53%, where 50% was allowed. That covers only the hosts Al, Fe, Ni, Cu, Ag, Ta and W. In a test with embedded-atom potentials, this cell bound a vacancy 0% more strongly in W and 6% more strongly in Fe than a cell over twice as wide. In 5 DFT repeats, a line at least half as long again changed the binding by 0.015 eV (3%) on average. In 11 random cases, a search twice as wide and from another seed changed none by over 0.03 eV (3%). On nine bindings in Al, Cu, Mo and W, eight of them in smaller cells, r²SCAN in VASP differed by 0.012 eV (2%) on average, and by at most 0.035 eV (9%). On 27 in Al, Nb and Ta it differed by 0.029 eV (4%) on average, and most for Fe, whose moments differed too: by 0.12 eV (14%) in Ta, and by 0.23 eV in Nb, where our DFT code found no binding. In 58 tests of r²SCAN, PBEsol and RPBE on small cells, these settings gave forces within 0.5% of those at 600 eV with the default cores.", "binding_energy_eV": {"PBEsol": 0.73, "r²SCAN": 0.78, "RPBE": 0.72}, "agreement": "All find attraction. They span 0.06 eV, or 8% of their mean size.", "by_place": {"about": "PBEsol's binding at each unlike place that it relaxed, on the relaxations' mesh, plus the finer meshes' change of the best place's binding. So the other rows can be 0.1 eV off.", "columns": ["x from the core's middle (Å)", "y", "the clean site's volume (% over the crystal's)", "nearest atoms", "binding (eV)"], "rows": [[0.0, 1.5, 3.4, "12 W at 2.65–3.28 Å", 0.73], [2.7, 1.5, 1.4, "12 W at 2.65–3.15 Å", 0.57], [-14.2, -9.7, 0.1, "14 W at 2.75–3.15 Å", 0.04], [-12.9, -12.0, 0.1, "14 W at 2.75–3.14 Å", 0.03, "between the dislocations"]]}, "structures_in_PBEsol": {"about": "Of the main states. Atoms are given in Å from the guest, with z along the line, and at the core y normal to {110}. The crystal's nearest neighbours are 2.73 Å apart. A Löwdin charge depends on its basis, and suits only a comparison of the two places.", "clean_core": {"atoms_unlike_the_crystal's_by_common_neighbour_analysis_in_2.73_ang_of_line": {"other": 3}}, "at_the_core": {"ang_from_the_core's_middle": 1.5, "clean_site's_Voronoi_volume_percent_over_the_crystal's": 3.4, "nearest_atoms": "12 W at 2.65–3.28 Å", "ang_off_its_site": 0.05, "host_atoms_that_moved_over_0.3_bonds": 0, "Lowdin_charge_e": -0.81, "moment_added_to_the_cell_muB": 0.0, "atoms": ["Ga 0.00 0.00 0.00", "W -2.62 -0.05 -0.39", "W 2.63 -0.06 0.36", "W -1.32 2.18 1.09", "W 1.30 -2.29 0.86", "W -1.29 -2.29 -0.89", "W -0.05 -0.04 2.78", "W 0.05 -0.04 -2.78", "W 1.33 2.18 -1.11", "W 1.28 2.15 1.62", "W -1.28 2.16 -1.64", "W -1.32 -2.33 1.85", "W 1.34 -2.33 -1.88", "W -2.66 -0.06 2.34", "W 2.67 -0.07 -2.37", "W 2.63 -0.06 3.11", "W -2.62 -0.06 -3.13"]}, "in_the_perfect_crystal": {"nearest_atoms": "14 W at 2.75–3.13 Å", "ang_off_its_site": 0.0, "host_atoms_that_moved_over_0.3_bonds": 0, "Lowdin_charge_e": -0.79, "moment_added_to_the_cell_muB": 0.0, "atoms": ["Ga 0.00 0.00 0.00", "W -2.60 0.00 -0.92", "W 2.60 0.00 0.92", "W -1.30 -2.25 0.92", "W 1.30 -2.25 -0.92", "W 1.30 2.25 -0.92", "W -1.30 2.25 0.92", "W 0.00 0.00 -2.76", "W 0.00 0.00 2.76", "W 1.28 -2.21 1.81", "W -1.28 2.21 -1.81", "W -1.28 -2.21 -1.81", "W 2.55 0.00 -1.81", "W -2.55 0.00 1.81", "W 1.28 2.21 1.81"]}}, "run_times": ["PBEsol relaxation of the host alone in the dipole's cell, with a search for lower electronic states, in our DFT code (693 atoms): 180 s on one H200.", "a search of a defect's sites and shapes, with the learned potential PET-MAD, 2 runs (216 to 693 atoms): 65 to 70 s each on 16 vCPUs (AMD EPYC).", "PBEsol relaxation of the defect in the dipole's cell, with a search for lower electronic states, in our DFT code, 4 runs (693 atoms): 169 to 184 s each on one H100.", "PBEsol single point of the host alone in the dipole's cell, on a finer mesh, in our DFT code (693 atoms): 131 s on one H100.", "PBEsol single point of the defect in the dipole's cell, on a finer mesh, in our DFT code (693 atoms): 210 s on one H100.", "r²SCAN single point of the defect in the dipole's cell, with a search for lower electronic states, in our DFT code (693 atoms): 271 s on one H100.", "r²SCAN single point of the host alone in the dipole's cell, with a search for lower electronic states, in our DFT code (693 atoms): 254 s on one H200.", "RPBE single point of the defect in the dipole's cell, with a search for lower electronic states, in our DFT code (693 atoms): 141 s on one H100.", "RPBE single point of the host alone in the dipole's cell, with a search for lower electronic states, in our DFT code (693 atoms): 140 s on one H200.", "PBEsol relaxation of the host alone in the perfect supercell, with a search for lower electronic states, in our DFT code (216 atoms): 1,036 s on 8 vCPUs (AMD EPYC).", "PBEsol relaxation of the defect in the perfect supercell, with a search for lower electronic states, in our DFT code (216 atoms): 1,549 s on 8 vCPUs (AMD EPYC).", "PBEsol single point of the host alone in the perfect supercell, on a finer mesh, in our DFT code (216 atoms): 25 s on one H200.", "PBEsol single point of the defect in the perfect supercell, on a finer mesh, in our DFT code (216 atoms): 25 s on one H100.", "r²SCAN single point of the defect in the perfect supercell, with a search for lower electronic states, in our DFT code (216 atoms): 28 s on one H100.", "r²SCAN single point of the host alone in the perfect supercell, with a search for lower electronic states, in our DFT code (216 atoms): 1,299 s on 8 vCPUs (AMD EPYC).", "RPBE single point of the defect in the perfect supercell, with a search for lower electronic states, in our DFT code (216 atoms): 18 s on one H100.", "RPBE single point of the host alone in the perfect supercell, with a search for lower electronic states, in our DFT code (216 atoms): 767 s on 8 vCPUs (AMD EPYC)."]}